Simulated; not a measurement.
{"material": "amorphous Si₅₂La₄₈ oxynitride with 6% N", "family": "silicate, aluminate and oxynitride glasses", "design": {"Al": 0, "Mg": 0, "Sr": 0, "La": 48, "Y": 0, "Sc": 0, "Ta": 0, "Ti": 0, "nitrogen": 6}, "nominal_atomic_percent": {"Si": 19.2, "La": 17.72, "O": 59.3, "N": 3.79}, "method": "One small cell of this glass, which a learned potential quenched from the melt. r²SCAN in the DFT code relaxed the atoms without spin, in a cell whose volume the potential had set, and HSE06 was run on the result. A gap lies between a cell's highest filled and lowest empty levels at Γ, so tail and defect states count. The formation energy is from the elements' crystals and O₂ and N₂ molecules, with no correction. The quench is many orders of magnitude faster than any real melt's, and the glass has no hydrogen or pores, so a deposited film may be denser or lighter. This composition may crystallise, unmix or lose nitrogen when it is really melted.", "check_against_measurements": "None of these values has been checked against measurements.", "atoms_in_the_cell": {"La": 15, "N": 3, "O": 48, "Si": 15}, "shows_crystalline_order": false, "formation_energy_ev_per_atom": -3.252, "r2scan_gap_ev": 3.786, "hse06_gap_ev": 4.898, "relaxation": {"converged": true, "steps": 6, "energy_change_ev": -0.095, "largest_force_left_ev_per_angstrom": 0.038}, "structure_from_the_learned_potential": {"cubic_cell_side_angstrom": 10.618, "positions_angstrom": {"La": [[6.882, 8.714, 7.128], [10.174, 8.519, 4.627], [0.068, 5.036, 10.047], [6.138, 1.748, 8.455], [4.262, 5.413, 9.893], [7.5, 3.351, 0.933], [3.536, 9.037, 1.13], [6.46, 3.359, 4.705], [7.793, 7.151, 0.552], [2.618, 2.609, 4.038], [3.998, 6.837, 5.709], [0.033, 8.695, 8.558], [10.167, 4.69, 3.232], [2.49, 0.898, 7.591], [6.84, 9.862, 3.163]], "N": [[5.565, 6.233, 3.946], [6.632, 6.289, 6.396], [3.682, 6.393, 1.746]], "O": [[0.663, 3.432, 1.344], [2.078, 4.819, 3.547], [3.483, 5.256, 7.515], [5.277, 2.654, 0.133], [9.344, 2.89, 9.962], [8.003, 0.313, 7.4], [10.236, 7.474, 10.556], [7.73, 7.978, 4.582], [0.262, 2.262, 3.819], [9.652, 7.675, 2.502], [7.933, 8.965, 9.359], [6.125, 5.487, 1.243], [10.353, 1.571, 7.897], [9.163, 10.613, 3.737], [10.405, 6.07, 5.37], [8.971, 5.146, 1.033], [7.993, 5.216, 4.193], [8.373, 2.518, 3.082], [9.253, 7.762, 6.927], [9.01, 1.864, 5.562], [9.765, 0.131, 10.01], [1.201, 1.743, 9.976], [5.139, 9.122, 5.108], [5.95, 0.945, 4.756], [2.325, 7.41, 3.939], [10.401, 10.219, 6.378], [5.809, 7.993, 1.852], [3.278, 0.586, 5.267], [6.788, 3.623, 7.162], [4.694, 7.998, 7.822], [5.009, 0.174, 7.137], [5.058, 2.812, 2.753], [7.328, 0.958, 10.302], [2.061, 2.997, 6.465], [1.043, 6.32, 1.762], [8.866, 5.165, 7.565], [0.438, 6.365, 8.051], [8.093, 9.556, 1.207], [2.373, 4.089, 10.199], [4.024, 2.711, 8.053], [6.699, 5.516, 9.085], [2.21, 9.03, 7.673], [3.071, 7.551, 9.819], [4.937, 0.343, 1.724], [3.706, 10.033, 9.53], [4.279, 3.775, 5.5], [2.965, 2.034, 1.358], [1.246, 8.99, 1.475]], "Si": [[3.475, 8.651, 8.673], [8.191, 10.236, 10.382], [5.272, 6.447, 2.303], [9.915, 6.234, 6.892], [9.421, 1.582, 3.967], [4.804, 0.055, 5.515], [1.847, 2.834, 0.464], [4.641, 1.926, 1.454], [2.389, 6.236, 2.8], [0.245, 7.749, 1.435], [7.187, 5.17, 7.557], [3.448, 3.747, 6.917], [7.067, 6.459, 4.734], [9.389, 0.816, 6.76], [10.23, 1.642, 9.527]]}}, "structure_relaxed_by_dft": {"cubic_cell_side_angstrom": 10.618, "positions_angstrom": {"La": [[6.886, 8.708, 7.119], [10.207, 8.513, 4.606], [0.058, 5.007, 10.024], [6.142, 1.731, 8.449], [4.259, 5.4, 9.917], [7.502, 3.334, 0.956], [3.523, 9.036, 1.13], [6.442, 3.375, 4.708], [7.78, 7.157, 0.569], [2.627, 2.646, 4.061], [3.991, 6.827, 5.709], [0.062, 8.697, 8.561], [10.154, 4.701, 3.23], [2.475, 0.917, 7.561], [6.82, 9.88, 3.165]], "N": [[5.562, 6.234, 3.941], [6.643, 6.284, 6.387], [3.686, 6.408, 1.752]], "O": [[0.605, 3.411, 1.33], [2.067, 4.825, 3.527], [3.459, 5.259, 7.544], [5.256, 2.665, 0.127], [9.322, 2.879, 9.934], [8.029, 0.311, 7.388], [10.212, 7.437, 10.535], [7.733, 7.987, 4.567], [0.286, 2.239, 3.821], [9.67, 7.598, 2.496], [7.883, 8.968, 9.369], [6.133, 5.493, 1.251], [10.375, 1.553, 7.914], [9.158, 0.004, 3.752], [10.399, 6.088, 5.369], [8.962, 5.109, 1.022], [7.998, 5.223, 4.171], [8.386, 2.528, 3.096], [9.281, 7.795, 6.93], [9.041, 1.883, 5.573], [9.738, 0.116, 10.013], [1.185, 1.724, 9.997], [5.114, 9.141, 5.081], [5.969, 0.954, 4.782], [2.253, 7.417, 3.907], [10.446, 10.239, 6.353], [5.815, 7.996, 1.842], [3.304, 0.621, 5.289], [6.804, 3.622, 7.191], [4.719, 7.993, 7.826], [5.034, 0.136, 7.15], [5.082, 2.825, 2.742], [7.306, 0.955, 10.342], [2.058, 3.019, 6.458], [1.053, 6.282, 1.699], [8.865, 5.207, 7.588], [0.457, 6.381, 8.037], [8.098, 9.53, 1.213], [2.366, 4.053, 10.222], [4.03, 2.705, 8.022], [6.686, 5.535, 9.092], [2.242, 9.025, 7.675], [3.103, 7.554, 9.818], [4.94, 0.362, 1.741], [3.741, 10.028, 9.532], [4.266, 3.844, 5.506], [2.949, 2.037, 1.39], [1.222, 8.961, 1.435]], "Si": [[3.503, 8.654, 8.672], [8.17, 10.228, 10.393], [5.275, 6.457, 2.303], [9.92, 6.253, 6.892], [9.436, 1.586, 3.978], [4.82, 0.065, 5.527], [1.817, 2.815, 0.496], [4.636, 1.937, 1.454], [2.368, 6.24, 2.776], [0.242, 7.709, 1.404], [7.18, 5.174, 7.57], [3.438, 3.768, 6.923], [7.065, 6.461, 4.726], [9.418, 0.817, 6.755], [10.214, 1.621, 9.54]]}}, "run_times": ["a learned potential's quench at 7 K/ps in LAMMPS, 4 melts to a run, 4 runs (401 atoms): 2,391 to 4,129 s each on 4 vCPUs (AMD EPYC, Intel Xeon).", "a learned potential's quench of 6 small cells in LAMMPS (81 atoms): 235 s on 4 vCPUs (AMD EPYC).", "r²SCAN relaxation, 6 runs (76 to 81 atoms): 47 to 122 s each on 16 vCPUs (AMD EPYC, Intel Xeon).", "r²SCAN single point, 6 runs (76 to 81 atoms): 9 to 21 s each on 16 vCPUs (AMD EPYC, Intel Xeon).", "HSE06 single point, 6 runs (76 to 81 atoms): 23 to 39 s each on 16 vCPUs (Intel Xeon)."]}